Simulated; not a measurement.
{"material": "Pca2₁ ZrO₂(100) on Ibam Ba₂ZnBi₂(010)", "family": "junctions of semiconductors and insulators", "design": {"substrate": "Ba2ZnBi2", "film": "ZrO2 Pca2_1", "fit": 1}, "method": "One abrupt interface between two stoichiometric slabs in vacuum, at 0 K, with the film strained to the substrate. Indices are on the axes of each space group's standard setting. Each crystal was relaxed beforehand in r²SCAN+rVV10 in VASP. The learned potential PET-MAD ranked its faces and endings, and with D3 chose the arrangement, and but for magnetic metals and some other magnets set the film's thinning and inner displacements and each slab's far face, which DFT holds as they are. r²SCAN+rVV10 in our DFT code (PAW, 480 eV, dipole correction) relaxed up to 6 Å on each side of the interface, and the same atoms of each slab alone, for up to three pairs of endings. The values are those of the pair with the highest work of separation less the cost of its two cuts, which is the potential's less what the bare slabs gain in DFT. Band edges are those of the unstrained bulk crystals in HSE06, plus any spin–orbit shift from r²SCAN in VASP, lined up by the atoms' potentials in each slab's middle, and followed to the interface along any field there.", "check_against_measurements": {"summary": "The valence offsets were compared with published measurements on 103 pairs, whatever face was measured, and the conduction offsets on 40, many of them derived from measured gaps. They were 0.91 and 0.93 eV off (root mean square). Half of the valence offsets were within 0.38 eV, but 19 missed by over 1 eV, and the worst by 3.9 eV. Sorted afterwards, those with a face that is said to be made neutral by a partly filled plane, or with a warning of a field, did no better than predicting no change, and those with a gap of over 6 eV were about 1.2 eV off. The work and the dipole are unchecked. About a fifth of the library was added after this comparison: most of its magnets, ordered alloys and semimetals, every crystal of over 24 atoms, and those with Pr, Nd or a noble gas.", "properties": {"valence offset": {"bar": "missed, with a mean error in a change of 0.92 eV, against a bar of 0.35 and 1.76 for predicting no change", "least_change_taken_as_resolved": "0.95 eV"}, "conduction offset": {"bar": "missed, with a mean error in a change of 0.70 eV, against a bar of 0.35 and 1.42 for predicting no change", "least_change_taken_as_resolved": "0.95 eV"}}}, "known_limit": "Our DFT code often warns that a k-mesh, which is shifted off Γ, lacks the crystal's symmetry. For 107 bulk crystals with that warning, the HSE06 gaps were within 0.1 eV of VASP's. Its effect on the slabs is untested.", "warnings": ["Spin–orbit coupling may close or invert Ba₂ZnBi₂'s gap, which these edges don't allow for, so they may be out by a few tenths of an eV.", "Nothing tests how far the two crystals would react in time, or whether this interface could be grown. Other faces, endings or oxygen contents can give very different values."], "caution": "Some of these results are doubtful; see the notes after them.", "substrate": {"formula": "Ba2ZnBi2", "space_group": "Ibam", "lattice_lengths_A": [7.304, 14.387, 7.094], "face": "(010)", "cells_in_the_ending": 1, "outer_planes_before_relaxing": "Ba₂, Bi₂ at 0.3 Å, Zn₂ at 1.9 Å", "on_the_relaxed_bare_face": "each element's outermost atom lies at a depth of 0.0 Å for Ba, 0.2 Å for Bi and 1.9 Å for Zn", "hse06_gap_eV": 0.03, "r2scan_rvv10_gap_without_spin_orbit_coupling_eV": 0.37, "spin_orbit_coupling_included": true, "bare_ionisation_energy_eV": 2.59, "bare_electron_affinity_eV": 2.56}, "film": {"formula": "ZrO2", "space_group": "Pca2_1", "lattice_lengths_A": [5.272, 5.064, 5.085], "face": "(100)", "cells_in_the_ending": 1, "outer_planes_before_relaxing": "O, O at 0.5 Å, Zr at 1.1 Å, Zr at 1.4 Å (the cut goes through a plane of O₂, and leaves it partly filled, with O)", "on_the_relaxed_bare_face": "each element's outermost atom lies at a depth of 0.0 Å for O and 0.9 Å for Zr", "note": "The lattice lengths are the unstrained crystal's, and the bare levels the strained film's.", "hse06_gap_eV": 5.5, "r2scan_rvv10_gap_without_spin_orbit_coupling_eV": 4.39, "spin_orbit_coupling_included": true, "bare_ionisation_energy_eV": 8.41, "bare_electron_affinity_eV": 2.91}, "fit": "2 cells of ZrO₂(100) on 1 of Ba₂ZnBi₂(010), with [01-1] along [001], in 51.8 Å² and 124 atoms; the film is strained by +1.8% and −1.2% in the plane and +0.0% along its normal", "values": {"valence_offset_eV": -5.08, "conduction_offset_eV": 0.39, "work_of_separation_J_per_m2": 0.88, "shortest_distance_across_A": 2.67, "interface_dipole_eV": 0.74, "alignment": "straddling (type I), with the lower conduction edge in Ba₂ZnBi₂ and the higher valence edge in Ba₂ZnBi₂"}, "standard_errors": {}, "definitions": {"valence_offset_eV": "The film's valence edge less the substrate's.", "conduction_offset_eV": "The film's conduction edge less the substrate's.", "work_of_separation_J_per_m2": "The energy to part the interface into two relaxed slabs, with the film still strained.", "shortest_distance_across_A": "The shortest distance between an atom of the substrate and one of the film.", "interface_dipole_eV": "How far joining raises the film's levels against the substrate's, from where a common vacuum level puts them."}, "search": ["the learned potential PET-MAD, with D3's dispersion, relaxed 32 placings, and has a work of separation of 1.00 J/m² for this one", "Ba₂ZnBi₂ ends, before relaxing and in one cell of its face, in Ba₂, Bi₂ at 0.3 Å, Zn₂ at 1.9 Å", "ZrO₂ ends, before relaxing and in one cell of its face, in O, O at 0.5 Å, Zr at 1.1 Å, Zr at 1.4 Å (the cut goes through a plane of O₂, and leaves it partly filled, with O)"], "other_endings": [], "bonding": "shortest distance across 2.67 Å (O–Ba, the film's atom first); contacts within 1.17 times their covalent radii and 0.7 Å of both atoms' shortest: O–Ba 7.7 per nm² at 2.67–2.78 Å, Zr–Bi 3.9 per nm² at 3.54–3.65 Å", "structure": {"cell_A": [[7.094, 0.0, 0.0], [0.0, 7.304, 0.0], [0.0, 0.0, 60.48]], "symbols": "Ba Ba Bi Bi Zn Zn Bi Bi Ba Ba Ba Ba Bi Bi Zn Zn Bi Bi Ba Ba Ba Ba Bi Bi Zn Zn Bi Bi Ba Ba Ba Ba Bi Bi Zn Zn Bi Bi Ba Ba O O Zr Zr O O O O Zr Zr O O O O Zr Zr O O O O Zr Zr O O O O Zr Zr O O O O Zr Zr O O O O Zr Zr O O O O Zr Zr O O O O Zr Zr O O O O Zr Zr O O O O Zr Zr O O O O Zr Zr O O O O Zr Zr O O O O Zr Zr O O", "substrate_atoms": 40, "positions_from_the_learned_potential_A": [[3.54, 5.75, 7.51], [0.0, 1.57, 7.52], [7.09, 5.17, 7.77], [3.55, 2.15, 7.77], [5.32, 3.66, 9.42], [1.77, 3.66, 9.43], [0.0, 2.12, 11.02], [3.55, 5.18, 11.02], [3.55, 1.51, 11.38], [0.0, 5.79, 11.38], [7.09, 2.14, 14.68], [3.55, 5.16, 14.68], [3.55, 1.53, 15.0], [0.0, 5.78, 15.0], [1.77, 0.0, 16.62], [5.32, 0.0, 16.62], [3.55, 5.78, 18.25], [7.09, 1.53, 18.25], [0.0, 5.16, 18.57], [3.55, 2.14, 18.57], [3.55, 5.79, 21.87], [7.09, 1.51, 21.87], [0.0, 5.18, 22.19], [3.55, 2.12, 22.19], [5.32, 3.65, 23.82], [1.77, 3.65, 23.82], [7.09, 2.12, 25.44], [3.55, 5.18, 25.44], [3.55, 1.51, 25.76], [0.0, 5.79, 25.76], [7.09, 2.13, 29.12], [3.55, 5.19, 29.12], [3.56, 1.55, 29.37], [0.03, 5.8, 29.37], [1.8, 0.06, 31.05], [5.31, 0.01, 31.03], [3.55, 6.0, 32.79], [7.07, 1.36, 32.7], [7.09, 5.09, 32.89], [3.53, 2.24, 32.97], [6.9, 3.45, 52.97], [6.86, 7.22, 52.82], [1.62, 7.15, 51.99], [5.09, 7.14, 51.88], [1.27, 5.37, 51.16], [1.55, 1.61, 50.93], [3.3, 7.07, 50.37], [6.55, 7.24, 50.08], [6.89, 5.26, 49.44], [6.95, 1.71, 49.17], [1.49, 5.89, 48.54], [5.27, 5.44, 48.15], [7.04, 3.62, 47.82], [6.79, 0.47, 47.37], [1.66, 7.18, 46.81], [5.1, 7.05, 46.49], [0.99, 5.44, 45.95], [1.48, 1.52, 45.44], [3.25, 7.0, 45.23], [6.31, 7.27, 44.72], [6.88, 5.23, 44.18], [6.98, 1.7, 43.86], [1.46, 5.95, 43.3], [5.28, 5.44, 42.8], [7.06, 3.61, 42.6], [6.79, 0.47, 42.1], [1.66, 7.18, 41.54], [5.1, 7.05, 41.22], [0.99, 5.44, 40.68], [1.48, 1.55, 40.2], [3.25, 7.03, 39.81], [6.43, 7.23, 39.45], [6.87, 5.22, 38.93], [7.02, 1.64, 38.6], [1.49, 5.51, 37.87], [5.3, 5.54, 37.59], [6.99, 3.48, 37.24], [6.84, 0.39, 36.63], [1.62, 0.38, 35.86], [5.16, 6.9, 35.8], [1.3, 5.7, 35.14], [1.78, 2.34, 35.08], [3.35, 7.1, 52.97], [3.31, 3.57, 52.82], [5.17, 3.5, 51.99], [1.54, 3.49, 51.88], [4.82, 1.72, 51.16], [5.09, 5.26, 50.93], [6.85, 3.42, 50.37], [3.01, 3.59, 50.08], [3.34, 1.61, 49.44], [3.41, 5.36, 49.17], [5.04, 2.23, 48.54], [1.72, 1.79, 48.15], [3.5, 7.27, 47.82], [3.24, 4.12, 47.37], [5.21, 3.53, 46.81], [1.55, 3.4, 46.49], [4.54, 1.79, 45.95], [5.03, 5.17, 45.44], [6.8, 3.34, 45.23], [2.77, 3.62, 44.72], [3.33, 1.57, 44.18], [3.44, 5.36, 43.86], [5.01, 2.3, 43.3], [1.74, 1.79, 42.8], [3.51, 7.27, 42.6], [3.24, 4.12, 42.1], [5.21, 3.53, 41.54], [1.55, 3.4, 41.22], [4.54, 1.79, 40.68], [5.02, 5.19, 40.17], [6.78, 3.32, 39.89], [2.85, 3.63, 39.45], [3.33, 1.68, 38.95], [3.47, 5.39, 38.55], [5.03, 2.04, 37.96], [1.74, 1.58, 37.63], [3.4, 7.04, 36.77], [3.39, 3.99, 36.85], [5.18, 3.33, 36.24], [1.54, 4.04, 36.18], [4.82, 1.69, 35.19], [5.59, 4.95, 35.06]], "relaxed_positions_A": [[3.54, 5.75, 7.51], [0.0, 1.57, 7.52], [7.09, 5.17, 7.77], [3.55, 2.15, 7.77], [5.32, 3.66, 9.42], [1.77, 3.66, 9.43], [0.0, 2.12, 11.02], [3.55, 5.18, 11.02], [3.55, 1.51, 11.38], [0.0, 5.79, 11.38], [7.09, 2.14, 14.68], [3.55, 5.16, 14.68], [3.55, 1.53, 15.0], [0.0, 5.78, 15.0], [1.77, 0.0, 16.62], [5.32, 0.0, 16.62], [3.55, 5.78, 18.25], [7.09, 1.53, 18.25], [0.0, 5.16, 18.57], [3.55, 2.14, 18.57], [3.55, 5.79, 21.87], [7.09, 1.51, 21.87], [0.0, 5.18, 22.19], [3.55, 2.12, 22.19], [5.32, 3.65, 23.82], [1.77, 3.65, 23.82], [7.09, 2.12, 25.44], [3.55, 5.18, 25.44], [3.55, 1.51, 25.76], [0.0, 5.79, 25.76], [7.09, 2.11, 29.07], [3.55, 5.24, 29.08], [3.55, 1.58, 29.37], [0.01, 5.78, 29.36], [1.78, 0.06, 31.04], [5.31, 0.02, 31.02], [3.55, 5.98, 32.77], [7.05, 1.37, 32.73], [7.09, 5.12, 32.84], [3.52, 2.24, 32.92], [6.93, 3.42, 52.95], [6.88, 7.19, 52.8], [1.65, 7.12, 51.97], [5.12, 7.11, 51.86], [1.3, 5.34, 51.15], [1.57, 1.58, 50.91], [3.33, 7.04, 50.35], [6.58, 7.21, 50.06], [6.92, 5.23, 49.43], [6.98, 1.68, 49.15], [1.52, 5.86, 48.52], [5.3, 5.41, 48.13], [7.07, 3.59, 47.8], [6.81, 0.44, 47.35], [1.69, 7.15, 46.79], [5.13, 7.02, 46.47], [1.02, 5.41, 45.93], [1.51, 1.49, 45.42], [3.28, 6.97, 45.21], [6.34, 7.24, 44.7], [6.9, 5.2, 44.17], [7.01, 1.68, 43.85], [1.49, 5.92, 43.29], [5.31, 5.41, 42.78], [7.08, 3.59, 42.58], [6.81, 0.44, 42.08], [1.69, 7.15, 41.52], [5.13, 7.02, 41.2], [1.02, 5.41, 40.66], [1.5, 1.52, 40.22], [3.27, 7.0, 39.82], [6.43, 7.2, 39.46], [6.87, 5.17, 38.9], [7.01, 1.62, 38.57], [1.49, 5.5, 37.88], [5.31, 5.53, 37.6], [7.0, 3.48, 37.24], [6.83, 0.42, 36.64], [1.62, 0.42, 35.83], [5.16, 6.88, 35.79], [1.29, 5.77, 35.15], [1.8, 2.37, 35.09], [3.38, 7.08, 52.95], [3.34, 3.54, 52.8], [5.2, 3.47, 51.97], [1.57, 3.46, 51.86], [4.85, 1.69, 51.15], [5.12, 5.23, 50.91], [6.88, 3.39, 50.35], [3.03, 3.56, 50.06], [3.37, 1.58, 49.43], [3.43, 5.34, 49.15], [5.06, 2.21, 48.52], [1.75, 1.76, 48.13], [3.52, 7.24, 47.8], [3.27, 4.1, 47.35], [5.24, 3.5, 46.79], [1.58, 3.37, 46.47], [4.56, 1.76, 45.93], [5.05, 5.14, 45.42], [6.83, 3.32, 45.21], [2.79, 3.59, 44.7], [3.36, 1.55, 44.17], [3.46, 5.33, 43.85], [5.04, 2.27, 43.29], [1.76, 1.76, 42.78], [3.54, 7.24, 42.58], [3.27, 4.1, 42.08], [5.24, 3.5, 41.52], [1.58, 3.37, 41.2], [4.56, 1.76, 40.66], [5.03, 5.16, 40.19], [6.81, 3.29, 39.91], [2.86, 3.59, 39.45], [3.33, 1.63, 38.92], [3.47, 5.37, 38.52], [5.03, 2.06, 37.98], [1.74, 1.56, 37.64], [3.41, 7.04, 36.81], [3.39, 4.0, 36.82], [5.18, 3.31, 36.2], [1.52, 4.09, 36.14], [4.77, 1.65, 35.22], [5.62, 4.93, 35.07]], "largest_force_eV_per_A": 0.036}, "notes_on_the_results": {"warnings": ["ZrO₂'s bare levels, and so the dipole, are those of its partly filled plane, and may be far from a real surface's. So may the line-up, where the crystals hardly bond."]}, "run_times": ["structure search with the learned potential PET-MAD and D3 (124 atoms): 244 s on 16 vCPUs (AMD EPYC).", "r²SCAN+rVV10 potentials and edges of a bulk crystal in our DFT code, 2 runs (10 to 12 atoms): 8 to 13 s each on 16 vCPUs (AMD EPYC, Intel Xeon).", "HSE06 band edges of a bulk crystal in our DFT code, 2 runs (10 to 12 atoms): 8 to 21 s each on 16 vCPUs (AMD EPYC).", "r²SCAN+rVV10 relaxation of a slab in our DFT code, 3 runs (40 to 124 atoms): 76 to 489 s each on 16 vCPUs (Intel Xeon).", "r²SCAN+rVV10 single point of a slab in our DFT code, 3 runs (40 to 124 atoms): 88 to 425 s each on 16 vCPUs (Intel Xeon)."]}